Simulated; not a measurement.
{"formula": "Mg11In13", "space_group": "Cmmm", "property": "orbital make-up of the electronic states", "method": {"name": "r²SCAN, with Löwdin's projections of the states", "program": "our DFT code", "known_error": "In our tests on 61 crystals, our DFT code and VASP agreed within 0.05 eV on a centre and 1 point on a share nine times in ten, but another choice of orbitals often changes a share by 10 to 60% of itself, and typically moves a centre by 0.1 eV, or by 0.3 for an early metal's d and 0.7 for a metal's p."}, "notes": ["Our DFT code projects the states on free atoms' orbitals, made orthogonal by Löwdin's method, and our own script averages over energy, so counts and shares are approximate.", "A shell's centre is the mean energy of the middle 80% of its filled states, over all its element's atoms, and its marks are the means around their 10% and 90% points. Its count includes its share of the bonds, so a formally empty shell has one too.", "Energies are from the Fermi level, and states are counted down to −17 eV. A shell may have gaps between its marks, so its centre is a mean and needn't be a level. Weight in a distant band can pull a mark far out, and the centre too.", "Densities of states are of both spins, and are converged to about 5%, except beside narrow peaks and in dips. Those at the Fermi level are averaged over about 0.1 eV, so beside a steep edge they take in its tail.", "The rest of the states lies in shells that aren't named, such as most elements' outer s, or in no orbital, as between the atoms. Most metals' empty p shells aren't projected on, so their neighbours' counts and shares take in part of that weight.", "These states are calculated without spin–orbit coupling, which would split In 5p."], "values": {"filled_shells": {"In 5s": {"electrons_per_atom": 1.4, "centre_eV": -5.38, "lower_mark_eV": -8.4, "upper_mark_eV": -1.4}, "In 5p": {"electrons_per_atom": 2.6, "centre_eV": -3.04, "lower_mark_eV": -6.9, "upper_mark_eV": -0.6}}, "states_at_the_fermi_level_per_eV_per_atom": 0.36, "mean_states_per_eV_per_atom_in_ranges_from_the_fermi_level": {"−1.5 to 0 eV": 0.38, "−0.3 to 0 eV": 0.38, "0 to 0.3 eV": 0.35, "0 to 1.5 eV": 0.38}, "shares_at_the_fermi_level_percent": {"In 5p": 61, "In 5s": 15, "the rest": 24}, "states_at_the_fermi_level_per_eV_per_atom_of_its_element": {"In 5s": 0.1, "In 5p": 0.41}}, "structure": {"cell": {"a": 17.766, "b": 19.424, "c": 3.201}, "sites": [["Mg", "2a", 0, 0, 0], ["Mg", "4g", 0.2411, 0, 0], ["Mg", "4i", 0, 0.1725, 0], ["Mg", "4i", 0, 0.349, 0], ["Mg", "8p", 0.2423, 0.1694, 0], ["In", "2c", 0.5, 0, 0.5], ["In", "8q", 0.1205, 0.0849, 0.5], ["In", "8q", 0.122, 0.2549, 0.5], ["In", "8q", 0.1411, 0.4146, 0.5]], "relaxed_in": "r²SCAN", "starting_structure": "a guess, made by putting other elements into another crystal's structure, and relaxing or resizing it with learned potentials"}, "ground_state": {"method": "r²SCAN", "program": "our DFT code", "energy_above_hull_meV_per_atom": 5, "magnetic_order": "none"}, "notes_on_the_results": {"notes": ["Within 1.5 eV of the Fermi level the density of states, per eV and atom and averaged over about 0.1 eV, is highest (0.42) at +1.05 eV. Within 1.5 eV of the Fermi level it is lowest (0.34) at +0.45 eV."]}, "run_times": {"this_property": ["Our DFT code, r²SCAN single point with density of states (24 atoms, 99 k-points, 500-point k-mesh for the density of states): 45 s on 16 vCPUs (AMD EPYC)."]}}